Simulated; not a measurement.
{"material": "amorphous Si₆₁Al₂₂Y₁₇ oxide", "family": "silicate, aluminate and oxynitride glasses", "design": {"Al": 22, "Mg": 0, "Sr": 0, "La": 0, "Y": 17, "Sc": 0, "Ta": 0, "Ti": 0, "nitrogen": 0}, "nominal_atomic_percent": {"Si": 21.75, "Al": 7.84, "Y": 6.06, "O": 64.35}, "method": "One small cell of this glass, which a learned potential quenched from the melt. r²SCAN in the DFT code relaxed the atoms without spin, in a cell whose volume the potential had set, and HSE06 was run on the result. A gap lies between a cell's highest filled and lowest empty levels at Γ, so tail and defect states count. The formation energy is from the elements' crystals and O₂ and N₂ molecules, with no correction. The quench is many orders of magnitude faster than any real melt's, and the glass has no hydrogen or pores, so a deposited film may be denser or lighter. This composition may crystallise or unmix when it is really melted.", "check_against_measurements": "None of these values has been checked against measurements.", "atoms_in_the_cell": {"Al": 6, "O": 51, "Si": 18, "Y": 4}, "shows_crystalline_order": false, "formation_energy_ev_per_atom": -3.074, "r2scan_gap_ev": 5.05, "hse06_gap_ev": 6.166, "relaxation": {"converged": true, "steps": 5, "energy_change_ev": -0.062, "largest_force_left_ev_per_angstrom": 0.049}, "structure_from_the_learned_potential": {"cubic_cell_side_angstrom": 10.334, "positions_angstrom": {"Al": [[0.169, 0.241, 7.997], [3.093, 1.108, 1.705], [4.848, 7.836, 3.537], [8.841, 8.5, 7.572], [4.121, 5.685, 1.184], [2.192, 6.032, 3.511]], "O": [[9.743, 0.789, 6.326], [1.604, 6.327, 7.487], [1.331, 4.687, 2.618], [4.507, 1.988, 1.4], [2.52, 3.873, 7.363], [2.918, 0.589, 3.301], [8.757, 6.376, 4.77], [2.857, 4.636, 0.519], [4.023, 7.169, 0.301], [6.92, 1.565, 5.116], [1.025, 0.18, 9.566], [8.856, 2.075, 9.813], [8.092, 8.631, 5.966], [6.925, 2.382, 1.837], [5.17, 9.365, 9.697], [9.882, 3.564, 6.094], [0.514, 3.897, 10.264], [7.842, 3.714, 3.936], [9.004, 8.756, 3.16], [5.134, 8.771, 2.004], [1.879, 2.29, 1.223], [7.182, 6.792, 0.282], [2.998, 8.476, 7.461], [9.172, 1.564, 3.155], [3.959, 1.266, 8.882], [6.161, 4.01, 6.097], [0.728, 9.825, 4.15], [0.983, 7.271, 3.371], [4.174, 8.476, 4.981], [6.613, 7.729, 3.784], [1.298, 1.987, 4.954], [1.981, 5.367, 5.113], [9.08, 3.757, 1.638], [5.07, 9.946, 7.11], [6.43, 6.621, 6.053], [7.826, 10.165, 0.608], [0.937, 1.843, 7.72], [8.835, 10.055, 8.529], [2.7, 0.084, 5.881], [0.329, 8.742, 7.457], [5.38, 4.544, 1.47], [6.246, 5.486, 8.37], [8.414, 7.058, 8.331], [8.429, 4.693, 9.537], [0.617, 9.096, 1.51], [3.801, 6.453, 2.905], [4.153, 5.726, 6.666], [1.551, 7.963, 9.619], [5.293, 3.192, 3.72], [6.615, 1.002, 8.816], [3.0, 9.725, 0.782]], "Si": [[9.228, 3.576, 0.004], [7.985, 0.681, 9.614], [8.264, 2.74, 2.624], [1.46, 9.313, 0.175], [1.632, 7.839, 7.986], [3.807, 9.3, 6.306], [2.583, 5.286, 6.653], [7.518, 7.307, 5.11], [5.732, 5.413, 6.831], [6.515, 3.074, 4.811], [0.308, 2.187, 6.251], [4.358, 8.695, 0.559], [0.283, 8.678, 3.053], [7.542, 6.045, 9.241], [5.461, 3.068, 2.081], [5.172, 0.276, 8.61], [1.592, 3.903, 1.21], [1.946, 0.542, 4.541]], "Y": [[9.962, 4.763, 4.394], [7.427, 8.391, 1.637], [8.509, 0.177, 4.658], [2.438, 2.667, 9.06]]}}, "structure_relaxed_by_dft": {"cubic_cell_side_angstrom": 10.334, "positions_angstrom": {"Al": [[0.158, 0.25, 8.006], [3.088, 1.128, 1.72], [4.848, 7.836, 3.543], [8.851, 8.483, 7.575], [4.128, 5.685, 1.172], [2.195, 6.037, 3.513]], "O": [[9.752, 0.796, 6.33], [1.607, 6.326, 7.489], [1.311, 4.683, 2.627], [4.492, 2.001, 1.381], [2.517, 3.876, 7.333], [2.932, 0.583, 3.31], [8.75, 6.356, 4.75], [2.852, 4.627, 0.533], [4.033, 7.176, 0.284], [6.892, 1.57, 5.086], [1.016, 0.177, 9.572], [8.854, 2.071, 9.818], [8.113, 8.616, 5.962], [6.916, 2.368, 1.831], [5.185, 9.375, 9.703], [9.898, 3.56, 6.107], [0.51, 3.895, 10.27], [7.828, 3.714, 3.927], [9.018, 8.757, 3.156], [5.137, 8.773, 2.006], [1.864, 2.291, 1.244], [7.186, 6.776, 0.28], [3.013, 8.48, 7.478], [9.168, 1.572, 3.165], [3.94, 1.25, 8.849], [6.149, 4.015, 6.085], [0.735, 9.83, 4.167], [1.006, 7.29, 3.371], [4.161, 8.457, 4.992], [6.62, 7.745, 3.794], [1.302, 1.986, 4.957], [1.975, 5.37, 5.112], [9.067, 3.75, 1.645], [5.086, 9.934, 7.104], [6.437, 6.626, 6.06], [7.819, 10.157, 0.6], [0.945, 1.841, 7.733], [8.82, 10.055, 8.523], [2.719, 0.091, 5.892], [0.342, 8.749, 7.471], [5.394, 4.55, 1.439], [6.238, 5.476, 8.372], [8.42, 7.038, 8.33], [8.423, 4.678, 9.539], [0.633, 9.11, 1.519], [3.806, 6.445, 2.896], [4.15, 5.735, 6.665], [1.558, 7.957, 9.629], [5.277, 3.203, 3.7], [6.598, 1.019, 8.822], [3.007, 9.742, 0.769]], "Si": [[9.227, 3.574, 0.012], [7.967, 0.685, 9.618], [8.252, 2.733, 2.628], [1.467, 9.314, 0.175], [1.64, 7.838, 7.997], [3.811, 9.299, 6.317], [2.581, 5.291, 6.644], [7.531, 7.303, 5.112], [5.731, 5.411, 6.828], [6.487, 3.082, 4.8], [0.324, 2.187, 6.259], [4.362, 8.702, 0.56], [0.293, 8.696, 3.065], [7.539, 6.025, 9.237], [5.46, 3.07, 2.064], [5.167, 0.28, 8.602], [1.586, 3.897, 1.224], [1.952, 0.546, 4.547]], "Y": [[9.94, 4.727, 4.39], [7.44, 8.376, 1.629], [8.492, 0.198, 4.673], [2.455, 2.692, 9.038]]}}, "run_times": ["a learned potential's quench at 7 K/ps in LAMMPS, 4 melts to a run, 4 runs (401 atoms): 3,207 to 3,321 s each on 4 vCPUs (AMD EPYC).", "a learned potential's quench of 6 small cells in LAMMPS (81 atoms): 237 s on 4 vCPUs (AMD EPYC).", "r²SCAN relaxation, 6 runs (79 to 81 atoms): 31 to 69 s each on 16 vCPUs (AMD EPYC, Intel Xeon).", "r²SCAN single point, 6 runs (79 to 81 atoms): 6 to 28 s each on 16 vCPUs (AMD EPYC, Intel Xeon).", "HSE06 single point, 6 runs (79 to 81 atoms): 25 to 60 s each on 16 vCPUs (AMD EPYC, Intel Xeon)."]}